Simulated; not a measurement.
{"formula": "Cs2AgGdBr6", "space_group": "Fm-3m", "property": "magnetic ground state among collinear orders", "method": {"name": "r²SCAN+rVV10", "program": "dft", "known_error": "On compounds whose moments are Gd's in our tests, it told rightly whether a magnet has a net moment or is an antiferromagnet in 74 of 88, and gave a net moment to 14 of the 68 antiferromagnets. Its competing phases and elements may have used any of our builds. Put on one zero, their energies agreed within 0.13 meV per atom in nine of ten, but about one magnetic run in fifty ended in another state."}, "notes": ["The moments are spins alone, and a site's is that within a sphere whose radius is about 0.4 of its atom's shortest bond.", "The gap of a halide in r²SCAN+rVV10 is typically 25 to 35% too narrow, by our tests."], "caution": "Some of these results are doubtful; see the notes after them.", "values": {"magnetic_order": "ferromagnetic", "kind_of_order_is_decided_in_this_method": false, "net_moment_μB_per_formula_unit": 7.0, "magnetisation_T": 0.23, "site_moments_μB": {"Gd": 6.96}, "list_of_orders": [{"order": "spins opposed in 2/3 of the Gd–Gd pairs at 7.92 Å", "energy_meV_per_magnetic_atom": -0.4}, {"order": "spins opposed in half of the Gd–Gd pairs at 7.92 Å", "energy_meV_per_magnetic_atom": -0.2}, {"order": "parallel spins", "energy_meV_per_magnetic_atom": 0}]}, "structure": {"cell": {"a": 11.203}, "sites": [["Cs", "8c", 0.25, 0.25, 0.25], ["Ag", "4a", 0, 0, 0], ["Gd", "4b", 0.5, 0.5, 0.5], ["Br", "24e", 0.2505, 0, 0]], "relaxed_in": "r²SCAN+rVV10", "starting_structure": "a guess, made by putting other elements into another crystal's structure, and relaxing or resizing it with learned potentials"}, "ground_state": {"method": "r²SCAN+rVV10", "program": "dft", "energy_above_hull_meV_per_atom": 0}, "notes_on_the_results": {"notes": ["By their coarse meshes of k-points, the list's energies can be several meV off.", "The magnetic order is undecided, since the lowest states are too close to rank with confidence. One of them has opposed spins and no net moment, and the values are for another. The spins lie 7.9 Å or more apart and hardly couple, so they would be paramagnetic at all but the lowest temperatures.", "No state is clearly lower than this one, of those found from three collinear starts. The list's distances and energies, per Gd, are from rougher runs with fewer k-points, on the structure relaxed from parallel spins. With the full k-points, and relaxed only where that promised a gain, the best other state lies 0.3 meV per Gd lower. That is so slight that parallel spins are shown by convention."]}}